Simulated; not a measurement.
{"material": "P6₃/mmc MoSe₂(0001) on Pnnm RuP₂(010)", "family": "junctions of semiconductors and insulators", "design": {"substrate": "RuP2", "film": "MoSe2", "fit": 1}, "method": "One abrupt interface between two stoichiometric slabs in vacuum, at 0 K, with the film strained to the substrate. Each crystal was relaxed beforehand in r²SCAN+rVV10 in VASP. The learned potential PET-MAD ranked its faces and endings, and with D3 chose the arrangement, and but for a ferromagnet set the film's thinning and inner displacements and each slab's far face, which DFT holds as they are. r²SCAN+rVV10 in our DFT code (PAW, 480 eV, dipole correction) relaxed up to 6 Å on each side of the interface, and the same atoms of each slab alone, for up to three pairs of endings. The values are those of the pair with the highest work of separation less what its two cuts cost in the potential. Band edges are those of the unstrained bulk crystals in HSE06, plus any spin–orbit shift from r²SCAN in VASP, lined up by the atoms' potentials in each slab's middle, and followed to the interface along any field there.", "check_against_measurements": {"summary": "The valence offsets were compared with published measurements on 103 pairs, whatever face was measured, and the conduction offsets on 40, many of them derived from measured gaps. They were 0.91 and 0.93 eV off (root mean square). Half of the valence offsets were within 0.38 eV, but 19 missed by over 1 eV, and the worst by 3.9 eV. Sorted afterwards, those with a face that is said to be made neutral by a partly filled plane, or with a warning of a field, did no better than predicting no change, and those with a gap of over 6 eV were about 1.2 eV off. The work and the dipole are unchecked. About a fifth of the library was added after this comparison: most of its magnets, ordered alloys and semimetals, every crystal of over 24 atoms, and those with Pr, Nd or a noble gas.", "properties": {"valence offset": {"bar": "missed, with a mean error in a change of 0.92 eV, against a bar of 0.35 and 1.76 for predicting no change", "least_change_taken_as_resolved": "0.95 eV"}, "conduction offset": {"bar": "missed, with a mean error in a change of 0.70 eV, against a bar of 0.35 and 1.42 for predicting no change", "least_change_taken_as_resolved": "0.95 eV"}}}, "warnings": ["Nothing tests whether the two crystals would react, or whether this interface could be grown. Other faces, endings or oxygen contents can give very different values."], "substrate": {"formula": "RuP2", "space_group": "Pnnm", "lattice_lengths_A": [5.105, 5.891, 2.889], "face": "(010)", "cells_in_the_ending": 1, "outer_planes_before_relaxing": "P, Ru at 0.7 Å, P at 1.5 Å, P at 2.9 Å", "hse06_gap_eV": 1.05, "spin_orbit_coupling_included": true, "bare_ionisation_energy_eV": 6.23, "bare_electron_affinity_eV": 5.18}, "film": {"formula": "MoSe2", "space_group": "P6_3/mmc", "lattice_lengths_A": [3.31, 3.31, 13.126], "face": "(0001)", "cells_in_the_ending": 1, "outer_planes_before_relaxing": "Se, Mo at 1.7 Å", "hse06_gap_eV": 1.4, "spin_orbit_coupling_included": true, "bare_ionisation_energy_eV": 5.47, "bare_electron_affinity_eV": 4.07}, "fit": "3 cells of MoSe₂(0001) on 2 of RuP₂(010), with [01-10] along [001], in 29.5 Å² and 84 atoms; the film is strained by +2.8% and +0.8% in the plane and −0.6% along its normal", "values": {"valence_offset_eV": 0.54, "conduction_offset_eV": 0.89, "work_of_separation_J_per_m2": 0.42, "shortest_distance_across_A": 3.17, "interface_dipole_eV": -0.22, "alignment": "staggered (type II), with the lower conduction edge in RuP₂ and the higher valence edge in MoSe₂"}, "standard_errors": {}, "definitions": {"valence_offset_eV": "The film's valence edge less the substrate's.", "conduction_offset_eV": "The film's conduction edge less the substrate's.", "work_of_separation_J_per_m2": "The energy to part the interface into two relaxed slabs, with the film still strained.", "shortest_distance_across_A": "The shortest distance between an atom of the substrate and one of the film.", "interface_dipole_eV": "How far joining raises the film's levels against the substrate's, from where a common vacuum level puts them."}, "search": ["the learned potential PET-MAD, with D3's dispersion, relaxed 32 placings, and has a work of separation of 0.58 J/m² for this one", "RuP₂ ends, before relaxing and in one cell of its face, in P, Ru at 0.7 Å, P at 1.5 Å, P at 2.9 Å", "MoSe₂ ends, before relaxing and in one cell of its face, in Se, Mo at 1.7 Å"], "other_endings": [], "bonding": "shortest distance across 3.17 Å (Se–P, the film's atom first); contacts within 1.17 times their covalent radii and 0.7 Å of both atoms' shortest: none", "structure": {"cell_A": [[-5.778, 0.0, 0.0], [-2.889, -5.105, 0.0], [0.0, 0.0, 61.44]], "symbols": "P Ru P P Ru P P Ru P P Ru P P Ru P P Ru P P Ru P P Ru P P Ru P P Ru P P Ru P P Ru P P Ru P P Ru P P Ru P P Ru P Se Mo Se Se Mo Se Se Mo Se Se Mo Se Se Mo Se Se Mo Se Se Mo Se Se Mo Se Se Mo Se Se Mo Se Se Mo Se Se Mo Se", "substrate_atoms": 48, "positions_from_the_learned_potential_A": [[-5.78, -0.81, 6.98], [-4.34, -2.52, 7.78], [-5.78, -4.25, 8.43], [-4.33, -1.72, 9.87], [-5.78, -5.1, 10.64], [-4.33, -3.39, 11.36], [-5.78, -0.83, 12.82], [-4.33, -2.55, 13.57], [-5.78, -4.28, 14.31], [-4.33, -1.72, 15.77], [-2.89, 0.0, 16.51], [-4.33, -3.38, 17.26], [-5.78, -0.83, 18.72], [-4.33, -2.55, 19.46], [-5.78, -4.28, 20.2], [-4.33, -1.72, 21.66], [-2.89, 0.0, 22.41], [-4.33, -3.38, 23.15], [-5.78, -0.83, 24.62], [-4.34, -2.55, 25.34], [-5.78, -4.28, 26.09], [-4.35, -1.67, 27.52], [-5.78, -5.07, 28.18], [-4.38, -3.34, 28.93], [-2.89, -0.81, 6.98], [-1.45, -2.52, 7.78], [-2.89, -4.25, 8.43], [-1.44, -1.72, 9.87], [-8.67, -5.1, 10.64], [-7.22, -3.39, 11.36], [-2.89, -0.83, 12.82], [-7.22, -2.55, 13.57], [-2.89, -4.28, 14.31], [-1.44, -1.72, 15.77], [0.0, 0.0, 16.51], [-7.22, -3.38, 17.26], [-2.89, -0.83, 18.72], [-7.22, -2.55, 19.46], [-2.89, -4.28, 20.2], [-1.44, -1.72, 21.66], [0.0, 0.0, 22.41], [-7.22, -3.38, 23.15], [-2.89, -0.84, 24.61], [-1.45, -2.55, 25.34], [-2.89, -4.26, 26.12], [-1.44, -1.67, 27.52], [-2.89, -5.03, 28.23], [-7.19, -3.33, 28.94], [-7.86, -4.31, 54.46], [-3.04, -2.61, 52.82], [-7.86, -4.31, 51.19], [-3.02, -2.62, 47.95], [-7.84, -4.32, 46.31], [-3.02, -2.62, 44.67], [-7.84, -4.31, 41.43], [-3.02, -2.61, 39.78], [-7.84, -4.31, 38.14], [-3.0, -2.58, 34.89], [-7.82, -4.28, 33.25], [-2.99, -2.57, 31.64], [-4.97, -2.61, 54.46], [-5.93, -0.91, 52.82], [-4.97, -2.61, 51.19], [-5.91, -0.91, 47.95], [-4.96, -2.62, 46.31], [-5.91, -0.91, 44.67], [-4.95, -2.61, 41.43], [-5.91, -0.91, 39.78], [-4.95, -2.61, 38.14], [-5.88, -0.88, 34.9], [-4.93, -2.57, 33.25], [-5.88, -0.87, 31.59], [-2.08, -0.91, 54.46], [-5.93, -4.31, 52.82], [-2.08, -0.91, 51.19], [-5.91, -4.32, 47.95], [-2.07, -0.91, 46.31], [-5.91, -4.32, 44.67], [-2.07, -0.91, 41.43], [-5.91, -4.31, 39.78], [-2.07, -0.91, 38.14], [-5.88, -4.28, 34.89], [-2.02, -0.88, 33.27], [-5.88, -4.3, 31.65]], "relaxed_positions_A": [[-5.78, -0.81, 6.98], [-4.34, -2.52, 7.78], [-5.78, -4.25, 8.43], [-4.33, -1.72, 9.87], [-5.78, -5.1, 10.64], [-4.33, -3.39, 11.36], [-5.78, -0.83, 12.82], [-4.33, -2.55, 13.57], [-5.78, -4.28, 14.31], [-4.33, -1.72, 15.77], [-2.89, 0.0, 16.51], [-4.33, -3.38, 17.26], [-5.78, -0.83, 18.72], [-4.33, -2.55, 19.46], [-5.78, -4.28, 20.2], [-4.33, -1.72, 21.66], [-2.89, 0.0, 22.41], [-4.33, -3.38, 23.15], [-5.78, -0.83, 24.62], [-4.34, -2.55, 25.34], [-5.79, -4.29, 26.08], [-4.37, -1.7, 27.55], [-5.79, -5.08, 28.15], [-4.41, -3.35, 29.02], [-2.89, -0.81, 6.98], [-1.45, -2.52, 7.78], [-2.89, -4.25, 8.43], [-1.44, -1.72, 9.87], [-8.67, -5.1, 10.64], [-7.22, -3.39, 11.36], [-2.89, -0.83, 12.82], [-7.22, -2.55, 13.57], [-2.89, -4.28, 14.31], [-1.44, -1.72, 15.77], [0.0, 0.0, 16.51], [-7.22, -3.38, 17.26], [-2.89, -0.83, 18.72], [-7.22, -2.55, 19.46], [-2.89, -4.28, 20.2], [-1.44, -1.72, 21.66], [0.0, 0.0, 22.41], [-7.22, -3.38, 23.15], [-2.89, -0.85, 24.59], [-1.45, -2.55, 25.34], [-2.9, -4.26, 26.12], [-1.43, -1.7, 27.54], [-2.9, -5.0, 28.21], [-7.18, -3.34, 29.03], [-7.83, -4.29, 54.51], [-3.01, -2.59, 52.87], [-7.83, -4.29, 51.24], [-2.99, -2.59, 48.0], [-7.81, -4.29, 46.36], [-2.99, -2.59, 44.72], [-7.81, -4.29, 41.47], [-2.99, -2.58, 39.83], [-7.81, -4.29, 38.19], [-2.97, -2.58, 34.98], [-7.79, -4.28, 33.33], [-2.96, -2.56, 31.72], [-4.94, -2.59, 54.51], [-5.9, -0.88, 52.87], [-4.94, -2.59, 51.24], [-5.88, -0.89, 48.0], [-4.92, -2.59, 46.36], [-5.88, -0.89, 44.72], [-4.92, -2.59, 41.47], [-5.88, -0.88, 39.83], [-4.92, -2.58, 38.19], [-5.84, -0.88, 34.98], [-4.9, -2.57, 33.33], [-5.85, -0.87, 31.66], [-2.05, -0.88, 54.51], [-5.9, -4.29, 52.87], [-2.05, -0.88, 51.24], [-5.88, -4.29, 48.0], [-2.04, -0.89, 46.36], [-5.88, -4.29, 44.72], [-2.04, -0.88, 41.47], [-5.88, -4.29, 39.83], [-2.04, -0.88, 38.19], [-5.85, -4.28, 34.97], [-1.99, -0.88, 33.36], [-5.85, -4.31, 31.73]], "largest_force_eV_per_A": 0.076}, "run_times": ["structure search with the learned potential PET-MAD and D3 (84 atoms): 73 s on 16 vCPUs (AMD EPYC).", "r²SCAN+rVV10 potentials and edges of a bulk crystal in our DFT code, 2 runs (6 atoms): 5 to 6 s each on 16 vCPUs (AMD EPYC).", "HSE06 band edges of a bulk crystal in our DFT code, 2 runs (6 atoms): 5 to 9 s each on 16 vCPUs (AMD EPYC).", "r²SCAN+rVV10 relaxation of a slab in our DFT code, 3 runs (36 to 84 atoms): 36 to 243 s each on 16 vCPUs (AMD EPYC).", "r²SCAN+rVV10 single point of a slab in our DFT code, 3 runs (36 to 84 atoms): 18 to 115 s each on 16 vCPUs (AMD EPYC)."]}